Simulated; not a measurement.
{"series": "Local modes of N_P–O_P in zinc-blende GaP, by charge", "what_changes": "the charge", "about": "These values are gathered from the members' own records, and the series may have further members that aren't given here. A pair of members is compared in the methods that have both. The methods disagree on it if two put it in opposite orders, each by more than any stated margin, and it's otherwise too close to tell if one is within that margin. Signs are counted likewise. A percentage is null where the mean size is within the margin. Agreement between methods doesn't show that they're right.", "quantities": [{"quantity": "the harmonic wavenumber of the highest local vibrational mode of the defect's light atoms and their neighbours, in cm⁻¹", "methods_and_checks": ["Plane-wave PAW DFT in VASP, by finite displacements, in cells of 64 to 224 sites. Each method relaxes the defect itself, on one fixed lattice. A mode counts as local only outside the host's phonon bands, so a defect with none may still vibrate faster than one whose mode lies in a gap between them. Another method's value is for the mode that is highest in r²SCAN, though it may not be that method's own highest. It's r²SCAN's value times their ratio, which may be from a smaller cell or fewer k-points. A small v is a vacancy. For modes of heavier atoms, r²SCAN passed a check against 45 measured lines in semiconductors, with none in an oxide. It found no mode for one. Its harmonic values of the rest were 2.0% off on average and 9% at worst, and its changes between defects in one host were 8% off, with the right sign in 269 of the 270 that were over 3%. HSE06 was about 2% off, and PBEsol and RPBE 3 to 4% too low."], "members": [{"member": "-1", "note": "In r²SCAN it lies 33% above the host's phonon bands. The light atom with the largest share is N (87%), which is nearest to Ga at 2.01 Å and Ga at 2.05 Å.", "r²SCAN": 529.0, "HSE06": 538.0}, {"member": "0", "note": "In r²SCAN it lies 26% above the host's phonon bands. The light atom with the largest share is N (92%), which is nearest to Ga at 2.03 Å and Ga at 2.05 Å.", "r²SCAN": 503.0, "HSE06": 509.0, "PBEsol": 479.0, "RPBE": 482.0}, {"member": "+1", "note": "In r²SCAN it lies 39% above the host's phonon bands. The light atom with the largest share is N (91%), which is nearest to Ga at 1.96 Å and Ga at 2.09 Å.", "r²SCAN": 553.0, "HSE06": 561.0, "PBEsol": 533.0, "RPBE": 530.0}], "agreement": {"margin": 10.0, "all methods": {"on_each_member's_sign": {"agree": 3, "disagree": 0}, "on_each_pair's_order": {"agree": 3, "disagree": 0}}, "HSE06 against r²SCAN": {"on_each_member's_sign": {"agree": 3, "disagree": 0}, "on_each_pair's_order": {"agree": 3, "disagree": 0}, "mean_difference": 7.67, "mean_absolute_difference_as_percent_of_the_mean_size": 1.5, "mean_absolute_difference_in_changes_between_members_as_percent_of_their_mean_size": 6.0}, "PBEsol against r²SCAN": {"on_each_member's_sign": {"agree": 2, "disagree": 0}, "on_each_pair's_order": {"agree": 1, "disagree": 0}, "mean_difference": -22.0, "mean_absolute_difference_as_percent_of_the_mean_size": 4.2, "mean_absolute_difference_in_changes_between_members_as_percent_of_their_mean_size": 8.0}, "RPBE against r²SCAN": {"on_each_member's_sign": {"agree": 2, "disagree": 0}, "on_each_pair's_order": {"agree": 1, "disagree": 0}, "mean_difference": -22.0, "mean_absolute_difference_as_percent_of_the_mean_size": 4.2, "mean_absolute_difference_in_changes_between_members_as_percent_of_their_mean_size": 4.0}}}]}